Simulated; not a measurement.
{"material": "amorphous Ge₁₉Si₉Ga₆Se₄₆.₉Te₁₉.₁", "family": "chalcogenide glasses", "design": {"Ge": 19, "As": 0, "Sb": 0, "Si": 9, "Ga": 6, "chalcogens": {"Se": 71, "Te": 29}}, "nominal_atomic_percent": {"Ge": 19, "Si": 9, "Ga": 6, "Se": 46.86, "Te": 19.14}, "method": "One small cell of this glass, which a learned potential quenched from the melt. r²SCAN-D3 in the DFT code relaxed the atoms without spin, in a cell whose volume the potential had set, and HSE06 was run on the result. A gap lies between a cell's highest filled and lowest empty levels at Γ. The gap without tail states leaves about four orbitals per hundred atoms out of each band. The formation energy is from the elements' crystals, with no correction. The quench is many orders of magnitude faster than any real melt's, and the glass has no hydrogen or pores, so a deposited film may be denser or lighter. This composition may crystallise or unmix when it is really melted. In tests r²SCAN-D3 lowered the potential's resting cells by 20 to 75 meV/atom, so the potential's structures are approximate.", "check_against_measurements": "None of these values has been checked against measurements.", "atoms_in_the_cell": {"Ga": 4, "Ge": 15, "Se": 36, "Si": 7, "Te": 15}, "shows_crystalline_order": false, "formation_energy_ev_per_atom": -0.22, "r2scan_gap_ev": 0.579, "r2scan_gap_without_tail_states_ev": 1.482, "hse06_gap_ev": 0.887, "hse06_gap_without_tail_states_ev": 1.913, "relaxation": {"converged": true, "steps": 18, "energy_change_ev": -1.505, "largest_force_left_ev_per_angstrom": 0.053}, "structure_from_the_learned_potential": {"cubic_cell_side_angstrom": 13.456, "positions_angstrom": {"Ga": [[3.844, 8.509, 9.886], [12.76, 6.219, 6.378], [12.73, 12.216, 3.672], [6.493, 6.845, 9.91]], "Ge": [[2.796, 12.308, 3.902], [6.256, 9.666, 12.055], [9.787, 5.681, 9.644], [11.247, 0.713, 6.192], [2.758, 6.396, 5.555], [12.632, 7.877, 9.073], [6.102, 7.784, 4.771], [2.86, 8.287, 2.667], [11.008, 9.776, 1.415], [12.445, 4.451, 12.298], [4.248, 6.425, 12.445], [5.276, 0.814, 6.086], [1.229, 2.174, 13.045], [11.412, 8.055, 12.335], [5.763, 9.854, 2.205]], "Se": [[0.325, 9.873, 9.946], [4.009, 2.635, 9.471], [1.454, 5.744, 7.364], [10.67, 13.282, 4.111], [6.119, 12.843, 0.789], [2.505, 4.661, 3.887], [5.748, 10.112, 4.694], [12.639, 9.908, 3.097], [8.52, 10.933, 11.988], [4.975, 6.55, 6.453], [3.984, 13.08, 11.278], [12.091, 10.284, 12.814], [8.393, 7.199, 4.741], [3.079, 1.255, 5.186], [9.505, 2.131, 6.98], [0.85, 11.781, 5.604], [10.424, 7.492, 0.945], [6.174, 9.251, 9.476], [5.053, 12.695, 7.833], [3.269, 10.433, 1.745], [4.151, 6.05, 9.874], [1.992, 8.529, 4.852], [0.998, 0.109, 2.551], [7.035, 0.056, 4.683], [13.283, 6.66, 11.647], [9.361, 0.666, 0.455], [0.263, 2.911, 10.993], [8.975, 10.807, 2.225], [3.554, 2.836, 13.332], [6.115, 2.984, 6.459], [7.741, 5.413, 8.511], [12.182, 5.492, 4.142], [3.368, 8.745, 12.228], [6.81, 2.188, 11.711], [13.232, 2.01, 5.988], [1.388, 0.071, 8.696]], "Si": [[8.277, 12.1, 0.457], [7.89, 2.069, 5.361], [0.58, 5.306, 2.865], [3.606, 0.408, 9.167], [7.196, 1.359, 0.357], [4.556, 1.814, 11.537], [1.31, 0.407, 6.456]], "Te": [[10.046, 8.3, 10.089], [1.071, 7.141, 1.226], [11.689, 4.659, 8.243], [8.951, 11.651, 7.925], [6.484, 3.209, 1.94], [5.182, 7.032, 2.399], [13.018, 3.467, 1.332], [8.783, 3.433, 3.427], [11.971, 8.759, 6.451], [11.544, 12.351, 8.036], [9.868, 4.377, 11.919], [7.033, 7.002, 12.467], [9.133, 9.032, 6.556], [2.187, 9.603, 8.268], [0.842, 13.097, 0.019]]}}, "structure_relaxed_by_dft": {"cubic_cell_side_angstrom": 13.456, "positions_angstrom": {"Ga": [[3.779, 8.59, 10.085], [12.66, 5.967, 6.445], [12.656, 11.968, 3.758], [6.488, 6.911, 10.215]], "Ge": [[2.799, 12.5, 3.846], [6.377, 9.981, 11.979], [9.874, 5.674, 9.681], [10.976, 0.42, 6.207], [2.709, 6.276, 5.711], [12.922, 8.203, 9.189], [6.134, 7.528, 4.925], [2.738, 8.303, 2.776], [11.122, 9.648, 1.298], [12.456, 4.43, 12.374], [4.238, 6.837, 12.782], [4.985, 1.04, 6.104], [1.38, 2.243, 13.122], [11.577, 7.945, 12.229], [5.822, 10.009, 2.624]], "Se": [[0.343, 10.335, 9.967], [3.846, 2.773, 9.384], [1.343, 5.441, 7.379], [10.494, 12.774, 4.199], [6.42, 12.879, 0.649], [2.681, 4.796, 3.787], [6.007, 9.889, 5.106], [12.696, 9.725, 3.049], [8.634, 11.1, 11.531], [4.841, 6.493, 6.676], [3.721, 13.255, 11.287], [12.342, 10.132, 12.765], [8.137, 6.537, 4.545], [2.782, 1.792, 5.534], [9.063, 1.636, 6.901], [0.967, 11.837, 5.556], [10.59, 7.354, 0.832], [6.106, 9.259, 9.511], [4.884, 12.874, 7.826], [3.18, 10.559, 2.178], [4.149, 6.171, 10.231], [1.976, 8.418, 5.002], [0.805, 0.1, 2.623], [6.354, 0.149, 4.389], [13.329, 6.458, 11.439], [9.59, 0.714, 13.386], [0.169, 2.737, 11.146], [9.109, 10.823, 1.868], [3.611, 3.155, 13.195], [6.075, 3.137, 6.241], [7.706, 5.402, 8.848], [12.248, 5.602, 4.064], [3.246, 9.086, 12.338], [6.75, 2.181, 11.436], [12.866, 1.923, 5.849], [1.193, 0.195, 8.696]], "Si": [[8.529, 12.12, 0.041], [7.667, 1.911, 5.13], [0.686, 5.405, 2.86], [3.408, 0.551, 9.138], [7.422, 1.407, 0.07], [4.494, 2.0, 11.438], [1.106, 0.548, 6.449]], "Te": [[10.16, 8.275, 10.062], [1.169, 7.122, 1.085], [11.499, 4.385, 8.183], [9.004, 11.178, 7.922], [7.054, 3.422, 1.535], [5.125, 7.237, 2.486], [13.226, 3.359, 1.482], [9.037, 2.944, 3.33], [12.132, 8.623, 6.572], [11.447, 12.299, 8.19], [9.885, 4.434, 12.005], [7.09, 7.363, 12.701], [9.362, 8.831, 6.276], [2.148, 9.584, 8.33], [1.502, 13.132, 0.186]]}}, "run_times": ["a learned potential's quench at 0.5 K/ps in LAMMPS, 4 melts to a run, 4 runs (399 to 401 atoms): 4,964 to 5,329 s each on 4 vCPUs (Intel Xeon).", "a learned potential's quench of 6 small cells in LAMMPS (78 atoms): 187 s on 4 vCPUs (Intel Xeon).", "r²SCAN-D3 relaxation, 6 runs (77 to 80 atoms): 87 to 570 s each on 16 vCPUs (AMD EPYC, Intel Xeon).", "r²SCAN-D3 single point, 6 runs (77 to 80 atoms): 9 to 16 s each on 16 vCPUs (AMD EPYC, Intel Xeon).", "HSE06 single point, 6 runs (77 to 80 atoms): 29 to 43 s each on 16 vCPUs (AMD EPYC)."]}